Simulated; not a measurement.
{"reaction": "Ru(dmpd)2 + AlCl3 → Ru(dmpd)Cl + Al(dmpd)Cl2", "what": "Exchange of ligands in the gas: dmpd on Ru changes places with Cl on the Al of AlCl3.", "abbreviations": {"dmpd": "2,4-dimethylpentadienyl, C7H11"}, "about": "One reaction of two uncharged molecules in the gas. The first is a precursor for atomic layer or chemical vapour deposition, a fragment of one or the product of its earlier exchanges, and the other a co-reactant, etchant, by-product or radical that it may meet. Such reactions run where doses overlap, and are only analogues of those on a surface. The reaction was listed by rule, so the same pair may react faster in another way, and its molecules may never have been made. Each is taken as a monomer, though some, such as BH3 and many of Al's, dimerise. Formulas show which atoms are joined, and no multiple bonds.", "method": {"program": "PySCF 2.15.1, in Gaussian basis sets with density fitting. Elements beyond Kr have scalar-relativistic core potentials, and lighter ones no relativity.", "search": "The learned potential OrbMol-v2 searched each molecule's shapes, conformers and spins. It sought the path from random guesses with the bonds half made, and by drawing the free molecules together, and followed each saddle down on both sides. Isomers of one complex are taken to interconvert freely.", "structures": "The lowest few forms of each molecule and the lowest path's saddles were relaxed in ωB97X-D3(BJ), in def2-TZVP with def2-SVP on C and H. So were that path's intermediates, and the reactants' complex and the deepest one where the potential binds them by over 34 kJ/mol, in one whole spin. That functional also gave the harmonic vibrations (by finite differences), the dipoles, the Mayer bond orders and the Hirshfeld charges, whose free atoms are spherical, spin-restricted Hartree–Fock ones.", "energies": "Single points on those structures in def2-TZVPD, with no counterpoise correction. ωB97M-V is the main method, and each molecule has the spin that is lowest in it. Open shells are unrestricted, and so is a singlet saddle, pair's complex or molecule with a partly filled d shell, where ωB97X-D3(BJ) finds that lower. Those states were tested for stability only in that functional, from which the others start. The d⁰ molecules of Cr, Ru and Os were tested too, unless a doubt says otherwise, but are taken as open shells only where all four functionals prefer that by 8 kJ/mol or more, since exact exchange favours it. Other singlet molecules are restricted and untested. r²SCAN has no exact exchange, and usually puts barriers too low. Spin–orbit coupling is left out, but for the levels of free O, OH and halogen atoms, which are from separate first-order PBE0 runs in our DFT code.", "thermal_terms": "Ideal gases at 1 bar, of rigid rotors with unscaled harmonic vibrations, each in one conformer. The entropy of modes under about 100 cm⁻¹ is damped by Grimme's formula. All the methods share these terms.", "rates": "Transition-state theory from the free reactants over each saddle, with Eckart's tunnelling. That is in series with their meeting, as hard spheres 5 Å across, and with the products' parting, by detailed balance with such a meeting (or for a single product, with its falling apart at kT/h). They're forward rates, in the limit of high pressure, with any complex in a steady state. An error of 10 kJ/mol changes one eightfold at 300 °C. The shared entropies' error can be tenfold too, and isn't in the spread."}, "known_errors": ["Against measurements on small molecules, ωB97M-V missed three of our five marks. Its reaction enthalpies are off by 7 kJ/mol on average (8%) in 27 cases with no transition metal, which passed, and by 20 (24%) in 14 with one, which missed. Its 16 rates of abstraction are off threefold on average, which passed. Its 12 other rates are off twentyfold, and their changes between like cases by 106%, which missed. The worst are its only two of transition metals: Ti(NMe2)4 with NH3 is ten million times too slow, for no known reason, and Fe(CO)4 with H2, which changes spin, 20,000 times too fast. Its 20 activation energies are off by 7 kJ/mol (42%), which missed. In that order CCSD(T), which lacks that Ti case, is off by 6%, 16%, elevenfold, eightfold and 21%. Four more cases have no calculated rate. Nearly all the rates are of silanes and germanes, and none is of Mo, W, Ru, Rh or Ir, nor of an exchange between centres, a silylation, an addition to an oxo or a transfer of O.", "In 47 random cases with a rate, most of them small, a separate search from other random starts gave one over ten times higher in 1 (2%), by 300,000 times, and over ten times lower in 2.", "DFT refines only the potential's lowest saddle for a stage, unless that fails. "], "molecules": {"Ru(dmpd)2": {"spin": "singlet", "reacting_bonds": ["Ru–C 2.15 Å, order 0.51; summed over that group's 5 donor atoms, 2.79"], "charges_e": ["Ru +0.38"], "dipole_D": 2.13, "symmetry_number": 2}, "AlCl3": {"spin": "singlet", "reacting_bonds": ["Al–Cl 2.07 Å, order 1.27"], "charges_e": ["Al +0.54"], "dipole_D": 0.0, "symmetry_number": 6}, "Ru(dmpd)Cl": {"spin": "singlet", "reacting_bonds": ["Ru–Cl 2.25 Å, order 0.87"], "charges_e": ["Ru +0.37"], "dipole_D": 5.03, "symmetry_number": 1}, "Al(dmpd)Cl2": {"spin": "singlet", "reacting_bonds": ["Al–C 1.99 Å, order 0.89; summed over that group's 5 donor atoms, 1.73"], "charges_e": ["Al +0.40"], "dipole_D": 5.5, "symmetry_number": 1}}, "reaction_enthalpy_at_298_K_kJ_mol": {"ωB97M-V": 140.8, "PW6B95-D3(BJ)": 127.1, "PBE0-D3(BJ)": 124.4, "r²SCAN-D4": 123.7, "range": "17.1 kJ/mol, 13% of their mean size", "signs": "agree"}, "of_which_zero_point_kJ_mol": -6.5, "reaction_entropy_at_298_K_J_mol_K": 59.4, "ωB97M-V_reaction_free_energy_at_1_bar_kJ_mol": {"100 °C": 119.7, "200 °C": 115.5, "300 °C": 111.4, "400 °C": 107.6}, "paths": [{"whole_spin": "singlet", "tries": 88, "path": "The lowest found. A lower one may exist.", "stages": [{"saddle_between": "the reactants' complex and an intermediate with both the old and the new bonds, by descents on the potential, whose saddle is like this one", "imaginary_mode_cm-1": "76i", "enthalpy_over_the_free_reactants_at_298_K_kJ_mol": {"ωB97M-V": -26.6, "PW6B95-D3(BJ)": -33.6, "PBE0-D3(BJ)": -29.3, "r²SCAN-D4": -27.6, "range": "7.0 kJ/mol, 24% of their mean size", "signs": "agree"}, "of_which_zero_point_kJ_mol": 3.2, "entropy_at_298_K_J_mol_K": -186.2, "parting": ["Ru–C 2.18 Å, order 0.42; summed over that group's 5 donor atoms, 2.04", "Al–Cl 2.15 Å, order 0.98"], "forming": ["Ru–Cl 3.41 Å, order 0.10", "Al–C 2.02 Å, order 0.79"], "charge_on_the_first_reactants_atoms_e": 0.43, "structure_Å": "Ru 0.00 0.00 0.00; C 1.56 -1.08 1.09; H 2.54 -1.35 0.66; H 0.94 -1.93 1.36; C 1.45 0.20 1.65; C 2.67 1.08 1.76; H 3.04 1.02 2.79; H 2.46 2.14 1.55; H 3.48 0.74 1.10; C 0.19 0.81 2.02; H 0.21 1.90 2.13; C -1.07 0.19 2.04; C -1.27 -1.25 2.25; H -2.17 -1.36 2.89; H -0.43 -1.71 2.79; C -2.29 1.07 2.17; H -2.57 1.15 3.24; H -2.12 2.08 1.77; H -3.15 0.61 1.64; C -1.81 0.62 -1.09; H -1.70 1.70 -1.08; H -2.81 0.27 -0.81; C -1.11 -0.24 -1.98; C -1.86 -1.38 -2.62; H -1.21 -2.20 -2.92; H -2.65 -1.78 -1.96; H -2.36 -0.96 -3.51; C 0.30 -0.22 -2.17; H 0.72 -1.07 -2.71; C 1.22 0.70 -1.60; C 0.70 1.79 -0.83; H 1.44 2.37 -0.26; H -0.09 2.42 -1.24; C 2.70 0.46 -1.79; H 3.01 0.91 -2.74; H 3.29 0.93 -0.99; H 2.93 -0.62 -1.83; Al -1.96 -2.74 1.08; Cl -2.21 -4.34 2.47; Cl -0.54 -3.34 -0.42; Cl -3.85 -2.11 0.28"}, {"no_barrier": "On the potential the free products can fall together into an intermediate with both the old and the new bonds with no barrier. ωB97X-D3(BJ) single points at 26 places on that approach, from +9 to -177 kJ/mol over those molecules in their lowest spins, show none over 4 kJ/mol, though one between two of them wouldn't show, and that functional and basis tend to bind more than ωB97M-V does."}], "lowest_complexes_found": [{"what": "the reactants' complex", "enthalpy_over_the_free_reactants_at_298_K_kJ_mol": {"ωB97M-V": -95.2, "PW6B95-D3(BJ)": -102.4, "PBE0-D3(BJ)": -95.3, "r²SCAN-D4": -80.4, "range": "22.0 kJ/mol, 24% of their mean size", "signs": "agree"}, "entropy_at_298_K_J_mol_K": -182.1, "parting": ["Ru–C 2.20 Å, order 0.46; summed over that group's 5 donor atoms, 2.69", "Al–Cl 2.15 Å, order 1.04"], "forming": ["Ru–Cl 3.85 Å, order 0.03", "Al–C 2.59 Å, order 0.19"], "other_bonds_between_the_two": ["Ru–Al 2.66 Å, order 0.33", "C–Al 2.70 Å, order 0.16"], "charge_on_the_first_reactants_atoms_e": 0.51}, {"what": "an intermediate with both the old and the new bonds", "enthalpy_over_the_free_reactants_at_298_K_kJ_mol": {"ωB97M-V": -67.9, "PW6B95-D3(BJ)": -68.4, "PBE0-D3(BJ)": -74.5, "r²SCAN-D4": -73.0, "range": "6.6 kJ/mol, 9% of their mean size", "signs": "agree"}, "entropy_at_298_K_J_mol_K": -170.8, "parting": ["Ru–C 2.16 Å, order 0.50; summed over that group's 5 donor atoms, 1.76", "Al–Cl 2.21 Å, order 0.77"], "forming": ["Ru–Cl 2.45 Å, order 0.55", "Al–C 1.99 Å, order 0.87; summed over that group's 5 donor atoms, 0.93"], "charge_on_the_first_reactants_atoms_e": 0.29}]}], "rates": {"°C": [100, 200, 300, 400], "log10_rate_constant_cm3_per_molecule_and_s": {"ωB97M-V": [-26.4, -22.4, -19.7, -17.9], "PW6B95-D3(BJ)": [-24.5, -20.8, -18.5, -16.8], "PBE0-D3(BJ)": [-24.1, -20.5, -18.2, -16.6], "r²SCAN-D4": [-24.0, -20.5, -18.2, -16.6], "range": [2.4, 1.9, 1.5, 1.3]}, "ωB97M-V_log10_chance_per_collision": [-16.8, -12.8, -10.2, -8.4], "ωB97M-V_limited_at_300_°C_by": "the products' parting, so this is only a ceiling, and the need to line up can make the real rate far lower", "ωB97M-V_tunnelling_factor_at_the_highest_saddle": [1.0, 1.0, 1.0, 1.0]}, "doubts": ["Some of these results are doubtful; see the notes after them."], "notes_on_the_results": {"doubts": ["Its highest saddle lies below the free reactants in electronic energy, where transition-state theory overstates the rate. No barrier was sought on the way into the complex before it."]}, "run_times": ["search over shapes, conformers and spins, with the learned potential OrbMol-v2 (37 atoms): 268 s on 16 vCPUs (AMD EPYC).", "ωB97X-D3(BJ) relaxations and vibrations, and single points in four functionals, in PySCF (37 atoms): 5,352 s on 16 vCPUs (AMD EPYC).", "search over shapes, conformers and spins, with the learned potential OrbMol-v2, 3 runs (4 to 21 atoms): 13 to 146 s each on 4 vCPUs (AMD EPYC).", "ωB97X-D3(BJ) relaxations and vibrations, and single points in four functionals, in PySCF (4 atoms): 68 s on 4 vCPUs (AMD EPYC).", "ωB97X-D3(BJ) relaxations and vibrations, and single points in four functionals, in PySCF, 2 runs (20 to 21 atoms): 2,656 to 3,790 s each on 8 vCPUs (AMD EPYC).", "search for a reaction's path, with the learned potential OrbMol-v2 (41 atoms): 4,055 s on 16 vCPUs (AMD EPYC).", "ωB97X-D3(BJ) saddle search and vibrations, and single points in four functionals, in PySCF (41 atoms): 11,380 s on 32 vCPUs (AMD EPYC).", "ωB97X-D3(BJ) single points along a path, in PySCF (41 atoms): 3,309 s on 32 vCPUs (AMD EPYC).", "ωB97X-D3(BJ) relaxation of a complex, its vibrations, and single points in four functionals, in PySCF, 2 runs (41 atoms): 12,402 to 20,717 s each on 32 vCPUs (AMD EPYC)."]}